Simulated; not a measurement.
{"title": "Ordered monolayers of R–SH (R = benzyl) on bare RuAl(110)", "method": "Plane-wave PAW DFT in VASP 6.6.1, at 0 K with no vibrations. rev-vdW-DF2 relaxed the structures, and r²SCAN+rVV10, optB88-vdW and BEEF-vdW are single points on those. The three vdW-DFs use VASP's recommended PAW datasets at 500 eV, and r²SCAN+rVV10 harder ones at 600 eV. The single points have real-space projectors, a dipole correction and on a metal a finer mesh of k-points than the relaxations. Smearing is Gaussian, of 0.15 eV on a metal and otherwise 0.03, and energies are extrapolated to none. At each density, rigid molecules with extended chains were packed from random starts, the learned potential PET-MAD-S with D3 relaxed and varied the best of those, and DFT relaxed the lowest few. The free molecule is the lowest of up to four conformers, with its chain extended. A further search started with a ring lying flat on the face, and kept only layers whose every molecule is bound to it.", "known_errors": "This kind of calculation missed our marks against measured monolayers, each of which was compared at its measured density, or else at the one with the lowest energy per molecule. For 33 layers the change of work function was off by 0.5 to 0.6 eV (69 to 87%, by the functional), mostly too negative, which is about as poor as guessing one value. Only 8 of those were measured from a clean face, and there rev-vdW-DF2 was off by 0.4 eV (56%). The tilts of 22 were off by 23° (109%), mostly too large. The thicknesses of 13 were off by 18%, and the densities of 18 by 19%, both mostly too small. The energies are unchecked. A second, harder search of 55 random layers found a packing over 0.1 eV lower for 3 of them, by up to 0.3 eV (16%). It moved their changes of work function, which depend strongly on the packing, by about 0.14 eV (12%) on average, and by up to 1.6 eV. Finer k-points moved 16 layers' energies by at most 0.02 eV (0.3% on average). The layer is a perfect crystal with at most three molecules in its cell, on a flat face. So small a cell can space the heads unevenly, which overstates a layer's crowding. A real layer has disordered chains, domains and pinholes, and may rebuild the face, as thiolates do on Cu, Ag and Au by binding adatoms. The search started from the stated form of the head, with acidic protons free to move, so another form may be lower. No barrier to forming the layer, or to its falling apart, was calculated. The energies leave out the entropy that a gas loses on binding, and any solvent, so they don't by themselves say which density forms. ", "face": {"name": "bare RuAl(110)", "made": "The slab was cut from the bulk crystal, with 4 atomic layers. The lowest 2 are held at the bulk's places. It keeps the lattice constants of r²SCAN+rVV10, and was relaxed again in each layer's own cell.", "caveat": "In r²SCAN+rVV10 this slab is slightly lower with weak magnetic moments, which may be an artefact of the functional."}, "molecule": {"formula": "C₇H₈S", "smiles": "SCc1ccccc1", "R": "benzyl"}, "equation": "R–SH → RS* + ½ H₂", "notation": "* marks what is on the face, and a negative energy is downhill from the clean face and the gas. A tilt is from the face's normal, and the thickness runs from the clean face's highest atom to each molecule's highest, both other than H, and is averaged over the cell's molecules. The change of work function is that of the vacuum level over the face, against that under the slab.", "layers": [{"molecules_per_nm²": 3.99, "area_per_molecule_Å²": 25.1, "molecules_in_the_cell": 2, "k_points": "4×8", "energy_of_the_equation_per_molecule_eV": {"rev-vdW-DF2": -2.55, "r²SCAN+rVV10": -2.7, "optB88-vdW": -2.62, "BEEF-vdW": -2.08}, "energy_per_area_in_rev-vdW-DF2_eV_per_nm²": -10.2, "change_of_work_function_eV": {"rev-vdW-DF2": -1.1, "r²SCAN+rVV10": -1.11, "optB88-vdW": -1.06, "BEEF-vdW": -0.99}, "work_function_of_the_clean_slab_eV": {"rev-vdW-DF2": 4.95, "r²SCAN+rVV10": 4.82, "optB88-vdW": 4.92, "BEEF-vdW": 4.91}, "tilt_of_each_tail_degrees": [36, 39], "thickness_Å": 6.6, "each_molecule's_bonds_to_the_face_Å": ["S–Ru 2.33, S–Ru 2.34", "S–Ru 2.33, S–Ru 2.34"], "packings_relaxed_with_the_potential": 78, "DFT's_other_packings_above_it_eV_per_molecule": [0.03, 0.05, 0.12]}, {"molecules_per_nm²": 3.19, "area_per_molecule_Å²": 31.3, "molecules_in_the_cell": 2, "k_points": "5×6", "energy_of_the_equation_per_molecule_eV": {"rev-vdW-DF2": -2.83, "r²SCAN+rVV10": -2.99, "optB88-vdW": -2.73, "BEEF-vdW": -2.01}, "energy_per_area_in_rev-vdW-DF2_eV_per_nm²": -9.0, "change_of_work_function_eV": {"rev-vdW-DF2": -1.37, "r²SCAN+rVV10": -1.4, "optB88-vdW": -1.33, "BEEF-vdW": -1.24}, "work_function_of_the_clean_slab_eV": {"rev-vdW-DF2": 4.95, "r²SCAN+rVV10": 4.82, "optB88-vdW": 4.92, "BEEF-vdW": 4.91}, "tilt_of_each_tail_degrees": [107, 42], "thickness_Å": 5.0, "each_molecule's_bonds_to_the_face_Å": ["C–Ru 2.16, C–Ru 2.21, S–Ru 2.28, S–Ru 2.33, C–Ru 2.34, C–Ru 2.51, C–Ru 2.58", "S–Ru 2.30, S–Ru 2.40, S–Al 2.62"], "packings_relaxed_with_the_potential": 77, "DFT's_other_packings_above_it_eV_per_molecule": [0.17], "doubts": ["Some of these results are doubtful; see the notes after them."], "notes_on_the_results": {"doubts": ["A ring has leant over, and binds the metal through its own carbons, so its values are unlike an upright layer's, which in BEEF-vdW is often the lower."]}}], "between_the_densities": {"molecules_per_nm²_with_the_lowest_energy_per_molecule": {"rev-vdW-DF2": 3.19, "r²SCAN+rVV10": 3.19, "optB88-vdW": 3.19, "BEEF-vdW": 3.99}, "one_density_is_within_0.05_eV_of_the_lowest_in_every_method": false, "energy_of_each_added_molecule_eV": {"from 3.19 to 3.99 per nm²": {"rev-vdW-DF2": -1.5, "r²SCAN+rVV10": -1.6, "optB88-vdW": -2.2, "BEEF-vdW": -2.4}}, "note": "An added molecule's energy is a small difference between two layers, which magnifies their errors several times."}, "structure_of_one_layer": {"molecules_per_nm²": 3.99, "cell_Å": [[-8.93, 4.21, 0.0], [-2.977, -4.21, 0.0], [0.0, 0.0, 30.0]], "atoms_Å": ["Ru -5.95 -2.10 1.00 held", "Al -4.47 0.00 1.00 held", "Ru -5.95 0.00 3.10 held", "Al -4.47 2.10 3.10 held", "Ru -5.96 2.11 5.21", "Al -7.44 0.00 5.26", "Ru -8.96 -0.02 7.43", "Al -7.44 2.12 7.29", "Ru -2.98 -2.10 1.00 held", "Al -1.49 0.00 1.00 held", "Ru -2.98 0.00 3.10 held", "Al -4.47 -2.10 3.10 held", "Ru -5.95 -2.10 5.21", "Al -4.47 0.01 5.17", "Ru -5.91 -0.02 7.43", "Al -7.44 -2.13 7.27", "Ru -8.93 2.10 1.00 held", "Al -10.42 0.00 1.00 held", "Ru 0.00 0.00 3.10 held", "Al -1.49 -2.10 3.10 held", "Ru -2.98 -2.10 5.21", "Al -1.49 0.00 5.26", "Ru -3.01 -0.03 7.44", "Al -4.47 -2.10 7.30", "Ru -5.95 2.10 1.00 held", "Al -7.44 0.00 1.00 held", "Ru -8.93 0.00 3.10 held", "Al -7.44 2.10 3.10 held", "Ru -8.93 2.11 5.21", "Al -10.42 0.01 5.16", "Ru -2.94 -4.23 7.43", "Al -1.49 -2.13 7.26", "S -1.49 0.08 9.20", "C -1.47 -1.38 10.39", "C -0.63 -1.07 11.58", "C -1.17 -1.19 12.87", "C -0.39 -0.94 14.00", "C 0.94 -0.53 13.86", "C 1.48 -0.38 12.58", "C 0.71 -0.65 11.45", "H -1.09 -2.25 9.82", "H -2.52 -1.57 10.66", "H -2.21 -1.50 12.98", "H -0.82 -1.05 15.00", "H 1.55 -0.31 14.74", "H 2.52 -0.04 12.47", "H 1.13 -0.54 10.44", "S -7.44 0.10 9.19", "C -7.50 -1.31 10.43", "C -6.59 -1.03 11.59", "C -5.71 -2.02 12.05", "C -4.89 -1.78 13.15", "C -4.91 -0.54 13.79", "C -5.78 0.46 13.33", "C -6.62 0.21 12.25", "H -7.23 -2.26 9.92", "H -8.56 -1.37 10.72", "H -5.69 -2.99 11.55", "H -4.23 -2.58 13.50", "H -4.25 -0.34 14.64", "H -5.80 1.43 13.82", "H -7.29 1.00 11.90"]}, "run_times": ["rev-vdW-DF2 relaxation of a molecule in VASP, with the learned potential PET-MAD-S choosing the steps, 2 runs (16 atoms): 227 to 473 s each on 32 vCPUs (AMD EPYC).", "single points of a molecule in VASP, in rev-vdW-DF2, optB88-vdW, BEEF-vdW (16 atoms): 255 s on 32 vCPUs (AMD EPYC).", "single points of a molecule in VASP, in r²SCAN+rVV10 (16 atoms): 181 s on 32 vCPUs (AMD EPYC).", "rev-vdW-DF2 relaxation of a molecule in VASP, with the learned potential PET-MAD-S choosing the steps (2 atoms): 160 s on 8 vCPUs (AMD EPYC).", "single points of a molecule in VASP, in rev-vdW-DF2, optB88-vdW, BEEF-vdW (2 atoms): 206 s on 8 vCPUs (AMD EPYC).", "single points of a molecule in VASP, in r²SCAN+rVV10 (2 atoms): 183 s on 8 vCPUs (AMD EPYC).", "search over packings with the learned potential PET-MAD-S and D3, 4 runs (62 to 70 atoms): 376 to 531 s each on 32 vCPUs (AMD EPYC, Intel Xeon).", "rev-vdW-DF2 relaxation in VASP, with the learned potential PET-MAD-S choosing the steps, 8 runs (62 to 70 atoms): 1,320 to 4,546 s each on 32 vCPUs (AMD EPYC, Intel Xeon).", "rev-vdW-DF2 relaxation in VASP, with the learned potential PET-MAD-S choosing the steps, 7 runs (32 to 40 atoms): 778 to 1,733 s each on 16 vCPUs (AMD EPYC, Intel Xeon).", "single points in VASP, in rev-vdW-DF2, optB88-vdW, BEEF-vdW, 5 runs (62 to 70 atoms): 2,087 to 2,838 s each on 32 vCPUs (AMD EPYC).", "single points in VASP, in rev-vdW-DF2, optB88-vdW, BEEF-vdW, 5 runs (32 to 40 atoms): 1,832 to 3,586 s each on 16 vCPUs (AMD EPYC).", "single points in VASP, in r²SCAN+rVV10, 4 runs (32 to 70 atoms): 1,630 to 3,705 s each on 32 vCPUs (AMD EPYC, Intel Xeon).", "single points in VASP, in rev-vdW-DF2, with spin, 2 runs (62 to 70 atoms): 659 to 727 s each on 32 vCPUs (Intel Xeon)."]}